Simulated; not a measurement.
{"formula": "Ti2Ni3Si4", "space_group": "Cmce", "property": "plasma frequency and Fermi velocity", "method": {"name": "r²SCAN", "program": "The DFT code and BoltzTraP2 26.3.1", "known_error": "In our tests on 28 metals, its plasma frequencies missed the measured ones by 13% in the median and were mostly too high, most of all in the magnets Fe and FeSn, at 1.7 and 2.6 times the measured."}, "notes": ["BoltzTraP2 interpolated the bands from 407 irreducible k-points. The sums over the Fermi surface are at 300 K, without spin–orbit coupling. The plasma frequency is Drude's, unscreened. All electrons are taken to have one mean free path λ, which isn't calculated. Correlations that make electrons heavier are left out."], "values": {"plasma_frequency_eV": 2.81, "rms_fermi_velocity_1e5_m_per_s": 3.04, "resistivity_times_mean_free_path_1e-16_ohm_m2": 20.3, "lowest_plasma_frequency_eV": 2.15, "highest_plasma_frequency_eV": 3.22, "resistivity_times_mean_free_path_along_best_axis_1e-16_ohm_m2": 14.5, "resistivity_times_mean_free_path_along_worst_axis_1e-16_ohm_m2": 34.8}, "structure": {"cell": {"a": 5.032, "b": 13.348, "c": 6.654}, "sites": [["Ti", "8f", 0, 0.0987, 0.4009], ["Ni", "4a", 0, 0, 0], ["Ni", "8e", 0.25, 0.2673, 0.25], ["Si", "8e", 0.25, 0.4369, 0.25], ["Si", "8f", 0, 0.178, 0.0243]], "relaxed_in": "r²SCAN", "starting_structure": "a guess, made by putting other elements into another crystal's structure, and relaxing or resizing it with learned potentials"}, "ground_state": {"method": "r²SCAN", "program": "dft", "energy_above_hull_meV_per_atom": 0, "magnetic_order": "none"}, "notes_on_the_results": {"notes": ["The plasma frequency is 3.22 eV along a, 2.96 along c and 2.15 along b, with a root mean square of 2.81. On their own k-mesh, these sums have 0.41 states per eV and atom at the Fermi level.", "The resistivity times λ is 14.5 × 10⁻¹⁶ Ω m² along a, 20.1 along c and 34.8 along b, with a harmonic mean of 20.3."]}, "run_times": {"this_property": ["r²SCAN single point with band energies, 5 runs (18 atoms, 216 k-points): from 11 s (bands at 70 k-points) to 28 s (bands at 320 k-points) on 16 vCPUs (AMD EPYC), summing to 1.8 min.", "BoltzTraP2, band interpolation and Boltzmann transport, 3 runs (18 atoms, 7 bands): from 2 s (70 irreducible k-points) to 3 s (407 irreducible k-points) on 4 vCPUs (Intel Xeon), summing to 8 s.", "Together these used 29 vCPU-minutes."]}}